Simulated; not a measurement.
{"formula": "Ra2MnAs2", "space_group": "Ibam", "property": "orbital make-up of the electronic states", "method": {"name": "r²SCAN+rVV10, with Löwdin's projections of the states", "program": "our DFT code", "known_error": "In our tests on 61 crystals, our DFT code and VASP agreed within 0.05 eV on a centre and 1 point on a share nine times in ten, but another choice of orbitals often changes a share by 10 to 60% of itself, and typically moves a centre by 0.1 eV, or by 0.3 for an early metal's d and 0.7 for a metal's p."}, "notes": ["Our DFT code projects the states on free atoms' orbitals, made orthogonal by Löwdin's method, and our own script averages over energy, so counts and shares are approximate.", "A shell's centre is the mean energy of the middle 80% of its filled states, over all its element's atoms, and its marks are the means around their 10% and 90% points. Its count includes its share of the bonds, so a formally empty shell has one too.", "Energies are from the valence-band top, and states are counted down to −12 eV, or −17 for As 4s and As 4p. A shell may have gaps between its marks, so its centre is a mean and needn't be a level. Weight in a distant band can pull a mark far out, and the centre too.", "The shares of the highest filled and the lowest empty state are means over any states that are degenerate with them. Those within 0.3 eV can differ, since a flatter band nearby can outweigh that state.", "The rest of the states lies in shells that aren't named, such as most elements' outer s, or in no orbital, as between the atoms. Most metals' empty p shells aren't projected on, so their neighbours' counts and shares take in part of that weight.", "The empty d shell of Ra is projected on for the shares, and not for the counts.", "The d shell of Ra is wide enough to take in part of the neighbours' states, so its weight in the filled states can be too high.", "The values leave out spin–orbit coupling.", "The remaining notes are on the crystal's structure and ground state.", "Nearly all the compounds of Ra from which the hull is built are copies of like elements' compounds, so a missing competing phase is likelier than usual.", "Without a U, the gap in r²SCAN+rVV10 of a compound with moments on an open d shell can be several times too narrow.", "r²SCAN+rVV10 can choose the wrong magnetic order, or give one to a crystal that really has none."], "values": {"filled_shells": {"Mn 3d": {"electrons_per_atom": 5.5, "centre_eV": -2.77, "lower_mark_eV": -3.4, "upper_mark_eV": -0.8}, "As 4s": {"electrons_per_atom": 1.8, "centre_eV": -9.54, "lower_mark_eV": -11.2, "upper_mark_eV": -8.3}, "As 4p": {"electrons_per_atom": 4.8, "centre_eV": -1.55, "lower_mark_eV": -3.3, "upper_mark_eV": -0.3}}, "shares_within_0.3_eV_of_the_valence_band_top_percent": {"As 4p": 64, "Mn 3d": 17, "Ra 6d": 13, "the rest": 5}, "shares_within_0.3_eV_of_the_conduction_band_bottom_percent": {"Ra 6d": 80, "Mn 3d": 10, "As 4p": 6, "the rest": 4}, "shares_of_the_highest_filled_state_percent": {"As 4p": 82, "Mn 3d": 12, "Ra 6d": 1, "the rest": 6}, "shares_of_the_lowest_empty_state_percent": {"Ra 6d": 85, "Mn 3d": 9, "As 4p": 4, "the rest": 2}}, "structure": {"cell": {"a": 7.156, "b": 13.82, "c": 6.587}, "sites": [["Ra", "8j", 0.1839, 0.3574, 0], ["Mn", "4a", 0, 0, 0.25], ["As", "8j", 0.1972, 0.1045, 0]], "relaxed_in": "r²SCAN+rVV10", "starting_structure": "a guess, made by putting other elements into another crystal's structure, with its cell estimated from like compounds, by learned potentials and a fit to DFT's volumes"}, "ground_state": {"method": "r²SCAN+rVV10", "program": "our DFT code", "energy_above_hull_meV_per_atom": 0, "magnetic_order": "antiferromagnetic"}, "run_times": {"this_property": ["Our DFT code, r²SCAN+rVV10 single point with density of states, 2 runs (20 atoms, 5×5×5 k-mesh, 10×10×10 k-mesh for the density of states, spin-polarised): 5.3 to 13 min each on 16 vCPUs.", "Of these, the runs added for the analysis of the shells (methods run: r²SCAN+rVV10) used 3.4 vCPU-hours.", "Of these, the runs added for the analysis of the band edges (methods run: r²SCAN+rVV10) used 85 vCPU-minutes.", "A calculation may also rest on runs that weren't added for it."]}}